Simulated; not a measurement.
{"series": "Ordered monolayers: R = 11-aminoundecyl; bare anatase TiO₂(101); 3.45 molecules per nm²", "what_changes": "the head", "about": "These values are gathered from the members' own records, and the series may have further members that aren't given here. A pair of members is compared in the methods that have both. The methods disagree on it if two put it in opposite orders, each by more than any stated margin, and it's otherwise too close to tell if one is within that margin. Signs are counted likewise. A percentage is null where the mean size is within the margin. Agreement between methods doesn't show that they're right.", "quantities": [{"quantity": "the energy of the equation, per molecule, in eV", "methods_and_checks": ["Plane-wave PAW DFT in VASP 6.6.1, at 0 K with no vibrations. rev-vdW-DF2 relaxed the structures, and r²SCAN+rVV10, optB88-vdW and BEEF-vdW are single points on those. These calculations missed our marks against measured monolayers, as their changes of work function are off by 69 to 87%, mostly too negative, and their energies are unchecked. A second, harder search of 55 random layers found a packing over 0.1 eV lower for 3 of them, by up to 0.3 eV (16%). It moved their changes of work function, which depend strongly on the packing, by about 0.14 eV (12%) on average, and by up to 1.6 eV."], "members": [{"member": "R–COOH → RCOO* + H*", "rev-vdW-DF2": -2.19, "r²SCAN+rVV10": -2.34, "optB88-vdW": -2.69, "BEEF-vdW": -1.77}, {"member": "R–PO(OH)₂ → RPO₃H* + H*", "rev-vdW-DF2": -3.04, "r²SCAN+rVV10": -3.28, "optB88-vdW": -3.6, "BEEF-vdW": -2.4}, {"member": "R–SH → RS* + H*", "note": "Protons moved as it relaxed. In each cell the molecules have given 1 to the face, where by the equation they give 2. The values are of the relaxed structure.", "rev-vdW-DF2": -1.67, "r²SCAN+rVV10": -1.75, "optB88-vdW": -2.13, "BEEF-vdW": -1.27}], "agreement": {"margin": 0.1, "all methods": {"on_each_member's_sign": {"agree": 3, "disagree": 0}, "on_each_pair's_order": {"agree": 3, "disagree": 0}}, "r²SCAN+rVV10 against rev-vdW-DF2": {"on_each_member's_sign": {"agree": 3, "disagree": 0}, "on_each_pair's_order": {"agree": 3, "disagree": 0}, "mean_difference": -0.157, "mean_absolute_difference_as_percent_of_the_mean_size": 6.8, "mean_absolute_difference_in_changes_between_members_as_percent_of_their_mean_size": 11.7}, "optB88-vdW against rev-vdW-DF2": {"on_each_member's_sign": {"agree": 3, "disagree": 0}, "on_each_pair's_order": {"agree": 3, "disagree": 0}, "mean_difference": -0.507, "mean_absolute_difference_as_percent_of_the_mean_size": 22.0, "mean_absolute_difference_in_changes_between_members_as_percent_of_their_mean_size": 7.3}, "BEEF-vdW against rev-vdW-DF2": {"on_each_member's_sign": {"agree": 3, "disagree": 0}, "on_each_pair's_order": {"agree": 3, "disagree": 0}, "mean_difference": 0.487, "mean_absolute_difference_as_percent_of_the_mean_size": 21.2, "mean_absolute_difference_in_changes_between_members_as_percent_of_their_mean_size": 17.5}}}, {"quantity": "the change of work function, in eV", "methods_and_checks": ["Plane-wave PAW DFT in VASP 6.6.1, at 0 K with no vibrations. rev-vdW-DF2 relaxed the structures, and r²SCAN+rVV10, optB88-vdW and BEEF-vdW are single points on those. These calculations missed our marks against measured monolayers, as their changes of work function are off by 69 to 87%, mostly too negative, and their energies are unchecked. A second, harder search of 55 random layers found a packing over 0.1 eV lower for 3 of them, by up to 0.3 eV (16%). It moved their changes of work function, which depend strongly on the packing, by about 0.14 eV (12%) on average, and by up to 1.6 eV."], "members": [{"member": "R–COOH → RCOO* + H*", "rev-vdW-DF2": -1.08, "r²SCAN+rVV10": -1.07, "optB88-vdW": -1.07, "BEEF-vdW": -0.99}, {"member": "R–PO(OH)₂ → RPO₃H* + H*", "rev-vdW-DF2": -1.26, "r²SCAN+rVV10": -1.23, "optB88-vdW": -1.25, "BEEF-vdW": -1.17}, {"member": "R–SH → RS* + H*", "note": "Protons moved as it relaxed. In each cell the molecules have given 1 to the face, where by the equation they give 2. The values are of the relaxed structure.", "rev-vdW-DF2": -0.56, "r²SCAN+rVV10": -0.54, "optB88-vdW": -0.56, "BEEF-vdW": -0.52}], "agreement": {"margin": 0.3, "all methods": {"on_each_member's_sign": {"agree": 3, "disagree": 0}, "on_each_pair's_order": {"agree": 2, "disagree": 0, "too_close_to_tell": 1}}, "r²SCAN+rVV10 against rev-vdW-DF2": {"on_each_member's_sign": {"agree": 3, "disagree": 0}, "on_each_pair's_order": {"agree": 2, "disagree": 0, "too_close_to_tell": 1}, "mean_difference": 0.02, "mean_absolute_difference_as_percent_of_the_mean_size": 2.1, "mean_absolute_difference_in_changes_between_members_as_percent_of_their_mean_size": 2.9}, "optB88-vdW against rev-vdW-DF2": {"on_each_member's_sign": {"agree": 3, "disagree": 0}, "on_each_pair's_order": {"agree": 2, "disagree": 0, "too_close_to_tell": 1}, "mean_difference": 0.00667, "mean_absolute_difference_as_percent_of_the_mean_size": 0.7, "mean_absolute_difference_in_changes_between_members_as_percent_of_their_mean_size": 1.4}, "BEEF-vdW against rev-vdW-DF2": {"on_each_member's_sign": {"agree": 3, "disagree": 0}, "on_each_pair's_order": {"agree": 2, "disagree": 0, "too_close_to_tell": 1}, "mean_difference": 0.0733, "mean_absolute_difference_as_percent_of_the_mean_size": 7.6, "mean_absolute_difference_in_changes_between_members_as_percent_of_their_mean_size": 7.1}}}]}